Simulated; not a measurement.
{"series": "Thermal ALD from RuCp2 and Al(C2H5)3", "what_changes": "the film or its face", "about": "These values are gathered from the members' own records, and the series may have further members that aren't given here. A pair of members is compared in the methods that have both. The methods disagree on it if two put it in opposite orders, each by more than any stated margin, and it's otherwise too close to tell if one is within that margin. Signs are counted likewise. A percentage is null where the mean size is within the margin. Agreement between methods doesn't show that they're right.", "quantities": [{"quantity": "the lowest temperature at which one dose of the precursor by itself leaves a C atom a nm² in broken ligands, in K", "methods_and_checks": ["Our own mean-field simulations of thermal ALD on one face of the film, every 25 °C from 50 to 650 °C, with rate constants from plane-wave DFT: rev-vdW-DF2's structures and vibrations, and each functional's single points. Doses are 10 Pa of the precursor for 2 s and 100 Pa of each co-reactant for 10 s. optB88-vdW is close kin to rev-vdW-DF2, and RPBE has no dispersion, which can give a molecule a false barrier to landing. The model has only the film's own surface and buries free carbon only where a quantity says so, so it can miss the decomposition that ends a real window. It assumes that by-products never return, so that an uphill cycle can run, that a dose of Si or B limits itself, and that just one layer of a compound film can react in a cycle, and mixes freely. It also assumes that H and a co-reactant's own species don't crowd the precursor's, though in DFT's layers they do. Many windows rest on that, so a note gives rev-vdW-DF2's value with shared crowding where it differs. Each cycle has its own list of steps, whose choice can change a carbon-bearing precursor's growth hundreds of times, and decide whether there is any. A full layer can jam, since a step's products need their whole size in it, which can give a false lack of growth. Growth can be very sensitive to those sizes: making one residue 7% smaller cut one cycle's a hundredfold, and giving fragments that differ only in H their own sizes, in place of one, moved some onsets by over 200 K, in several functionals alike. Growth counts as the film's where it's near its composition, the precursor doesn't go on depositing with its residues, and no one foreign solid stays favoured, with over one atom a nm² of its foreign elements on the face, through all the doses (in unlimited growth, the precursor's) of the last cycle, or of most of the last ones where they swing. One usually is after some dose, so a real film may be impure. Growth doesn't count as self-limited where a longer dose of the precursor, or of a co-reactant with Al or Zn, was found to raise the deposit steeply, to several layers. All four functionals put every checked deposition from a halide, a carbonyl or RuO4 too far uphill, by about half of its enthalpy's mean size, so a lack of growth, or etching, may be false even where they agree. This model missed our pass mark against published processes (70% of each outcome right, and temperatures within 50 K, better than guessing their median and 75% in order). So did an earlier version, whose cases guided its changes. It ran at its own doses, on flat faces, and is fitted to no case, but wasn't built blind to any. Growth counted, self-limited or not, at any temperature that the paper tried, unless one foreign solid stayed favoured. The figures are rev-vdW-DF2's. Its new cases are too few for a pass. Of 6 processes that grew the metal, it grew it in 3, but all of those are just old cases with one more dose. In 6 that grew an oxide or a nitride, it grew no metal, but nothing else either. For 7 precursors, its temperatures of decomposition were a mean 219 K from the published ones (42% of the absolute temperature; +162 K with its sign), or 120 K (23%; +40 K) if their carbon can become graphite, against 85 K for guessing their median. Many of the published ones are only upper bounds, and one is disputed. On the old cases, which are no test of the changes, it grew the metal in 19 of the 24 that did (RPBE in 4, and rev-vdW-DF2 in 2 if every adsorbate crowds every other), and wrongly in 3 of the 11 that didn't. It was off by 78 K (16%; +58 K) in 18 lowest reported temperatures of growth, against 47 K for guessing, and by 267 K (50%; +255 K) in 8 of decomposition, or 126 K (24%; +37 K) with graphite, against 86 K. Temperatures outside 50 to 650 °C count as those ends, and without graphite 9 of the 15 precursors didn't decompose below 650 °C. Most of the processes that grew the metal burn the ligands of Ru, Rh or Ir, and none confirms the model's growth from a chloride, or of a silicide or an aluminide. The model also missed our pass mark on published processes for Co, Cu, Ni, Pt, W and four nitrides, with no silicide or aluminide among them. They were listed beforehand, but the model was then changed after runs on closely related cycles, and a few weren't calculated. In rev-vdW-DF2 it grew the metal in 13 of 15 that did (7 if every adsorbate crowds every other, and 4 in RPBE), though two of those were only a Cu precursor's own decomposition. The count stayed at 13 until more of nitrogen's steps were added, which made it 14, but that came after these results had been seen, so the gain is no test. It grew the metal in just 2 of 12 more that had been set aside as poorer tests. It grew a conducting nitride in 2 of 10 that did, and only from 450 °C. Of 28 that gave an oxide, another nitride or nothing, it wrongly grew the conductor in 11 (4 with that crowding), and nothing in 14. With O₂ or O₃ as the only co-reactant, all 12 processes of Co, Cu, Ni and W really gave oxides, but it gave the metal in 7. It was off by a mean 122 K (23% of the absolute temperature; +89 K with its sign) in 11 lowest reported temperatures of growth, most of all on the nitrides, against 79 K for guessing their median. In 11 temperatures of decomposition, many only bounds and none on Cu or Ni, it was off by 264 K (51%; +264 K), or 135 K (26%; +84 K) with graphite, against 66 K. Those figures count as 650 °C the 2 that didn't grow below that, and the 7 that didn't decompose (1 with graphite)."], "members": [{"member": "RuAl(100)", "note": "None up to 923 K in RPBE. The precursor's carbon has no sink in the model's main runs, so any that stays shuts the face, and limits the growth by assumption. A lack of deposition by the precursor alone, or a window's upper end, is therefore no sign that it's stable. In the other limit, if its carbon can also become graphite with no barrier, which may be too easy, the precursor alone first goes on depositing at 525 °C in rev-vdW-DF2. Only bare C atoms and chains become graphite, so any other fragments can jam the face, and delay that by over 100 K.", "rev-vdW-DF2": 723.0, "r²SCAN+rVV10": 748.0, "optB88-vdW": 623.0}, {"member": "RuAl(110)", "note": "None up to 923 K in RPBE. Perhaps lower in rev-vdW-DF2, r²SCAN+rVV10 and optB88-vdW. The precursor's carbon has no sink in the model's main runs, so any that stays shuts the face, and limits the growth by assumption. A lack of deposition by the precursor alone, or a window's upper end, is therefore no sign that it's stable. In the other limit, if its carbon can also become graphite with no barrier, which may be too easy, the precursor alone first goes on depositing at 250 °C in rev-vdW-DF2. Only bare C atoms and chains become graphite, so any other fragments can jam the face, and delay that by over 100 K.", "rev-vdW-DF2": 323.0, "r²SCAN+rVV10": 323.0, "optB88-vdW": 323.0}], "agreement": {"margin": 25.0, "all methods": {"on_each_member's_sign": {"agree": 2, "disagree": 0}, "on_each_pair's_order": {"agree": 1, "disagree": 0}}, "r²SCAN+rVV10 against rev-vdW-DF2": {"on_each_member's_sign": {"agree": 2, "disagree": 0}, "on_each_pair's_order": {"agree": 1, "disagree": 0}, "mean_difference": 12.5, "mean_absolute_difference_as_percent_of_the_mean_size": 2.4, "mean_absolute_difference_in_changes_between_members_as_percent_of_their_mean_size": 6.2}, "optB88-vdW against rev-vdW-DF2": {"on_each_member's_sign": {"agree": 2, "disagree": 0}, "on_each_pair's_order": {"agree": 1, "disagree": 0}, "mean_difference": -50.0, "mean_absolute_difference_as_percent_of_the_mean_size": 9.6, "mean_absolute_difference_in_changes_between_members_as_percent_of_their_mean_size": 25.0}}}, {"quantity": "the lowest temperature at which the precursor by itself goes on depositing if its carbon can also become graphite with no barrier, in K", "methods_and_checks": ["Our own mean-field simulations of thermal ALD on one face of the film, every 25 °C from 50 to 650 °C, with rate constants from plane-wave DFT: rev-vdW-DF2's structures and vibrations, and each functional's single points. Doses are 10 Pa of the precursor for 2 s and 100 Pa of each co-reactant for 10 s. optB88-vdW is close kin to rev-vdW-DF2, and RPBE has no dispersion, which can give a molecule a false barrier to landing. The model has only the film's own surface and buries free carbon only where a quantity says so, so it can miss the decomposition that ends a real window. It assumes that by-products never return, so that an uphill cycle can run, that a dose of Si or B limits itself, and that just one layer of a compound film can react in a cycle, and mixes freely. It also assumes that H and a co-reactant's own species don't crowd the precursor's, though in DFT's layers they do. Many windows rest on that, so a note gives rev-vdW-DF2's value with shared crowding where it differs. Each cycle has its own list of steps, whose choice can change a carbon-bearing precursor's growth hundreds of times, and decide whether there is any. A full layer can jam, since a step's products need their whole size in it, which can give a false lack of growth. Growth can be very sensitive to those sizes: making one residue 7% smaller cut one cycle's a hundredfold, and giving fragments that differ only in H their own sizes, in place of one, moved some onsets by over 200 K, in several functionals alike. Growth counts as the film's where it's near its composition, the precursor doesn't go on depositing with its residues, and no one foreign solid stays favoured, with over one atom a nm² of its foreign elements on the face, through all the doses (in unlimited growth, the precursor's) of the last cycle, or of most of the last ones where they swing. One usually is after some dose, so a real film may be impure. Growth doesn't count as self-limited where a longer dose of the precursor, or of a co-reactant with Al or Zn, was found to raise the deposit steeply, to several layers. All four functionals put every checked deposition from a halide, a carbonyl or RuO4 too far uphill, by about half of its enthalpy's mean size, so a lack of growth, or etching, may be false even where they agree. This model missed our pass mark against published processes (70% of each outcome right, and temperatures within 50 K, better than guessing their median and 75% in order). So did an earlier version, whose cases guided its changes. It ran at its own doses, on flat faces, and is fitted to no case, but wasn't built blind to any. Growth counted, self-limited or not, at any temperature that the paper tried, unless one foreign solid stayed favoured. The figures are rev-vdW-DF2's. Its new cases are too few for a pass. Of 6 processes that grew the metal, it grew it in 3, but all of those are just old cases with one more dose. In 6 that grew an oxide or a nitride, it grew no metal, but nothing else either. For 7 precursors, its temperatures of decomposition were a mean 219 K from the published ones (42% of the absolute temperature; +162 K with its sign), or 120 K (23%; +40 K) if their carbon can become graphite, against 85 K for guessing their median. Many of the published ones are only upper bounds, and one is disputed. On the old cases, which are no test of the changes, it grew the metal in 19 of the 24 that did (RPBE in 4, and rev-vdW-DF2 in 2 if every adsorbate crowds every other), and wrongly in 3 of the 11 that didn't. It was off by 78 K (16%; +58 K) in 18 lowest reported temperatures of growth, against 47 K for guessing, and by 267 K (50%; +255 K) in 8 of decomposition, or 126 K (24%; +37 K) with graphite, against 86 K. Temperatures outside 50 to 650 °C count as those ends, and without graphite 9 of the 15 precursors didn't decompose below 650 °C. Most of the processes that grew the metal burn the ligands of Ru, Rh or Ir, and none confirms the model's growth from a chloride, or of a silicide or an aluminide. The model also missed our pass mark on published processes for Co, Cu, Ni, Pt, W and four nitrides, with no silicide or aluminide among them. They were listed beforehand, but the model was then changed after runs on closely related cycles, and a few weren't calculated. In rev-vdW-DF2 it grew the metal in 13 of 15 that did (7 if every adsorbate crowds every other, and 4 in RPBE), though two of those were only a Cu precursor's own decomposition. The count stayed at 13 until more of nitrogen's steps were added, which made it 14, but that came after these results had been seen, so the gain is no test. It grew the metal in just 2 of 12 more that had been set aside as poorer tests. It grew a conducting nitride in 2 of 10 that did, and only from 450 °C. Of 28 that gave an oxide, another nitride or nothing, it wrongly grew the conductor in 11 (4 with that crowding), and nothing in 14. With O₂ or O₃ as the only co-reactant, all 12 processes of Co, Cu, Ni and W really gave oxides, but it gave the metal in 7. It was off by a mean 122 K (23% of the absolute temperature; +89 K with its sign) in 11 lowest reported temperatures of growth, most of all on the nitrides, against 79 K for guessing their median. In 11 temperatures of decomposition, many only bounds and none on Cu or Ni, it was off by 264 K (51%; +264 K), or 135 K (26%; +84 K) with graphite, against 66 K. Those figures count as 650 °C the 2 that didn't grow below that, and the 7 that didn't decompose (1 with graphite)."], "members": [{"member": "RuAl(100)", "note": "No temperature can be given in RPBE. The precursor's carbon has no sink in the model's main runs, so any that stays shuts the face, and limits the growth by assumption. A lack of deposition by the precursor alone, or a window's upper end, is therefore no sign that it's stable. In the other limit, if its carbon can also become graphite with no barrier, which may be too easy, the precursor alone first goes on depositing at 525 °C in rev-vdW-DF2. Only bare C atoms and chains become graphite, so any other fragments can jam the face, and delay that by over 100 K.", "rev-vdW-DF2": 798.0, "r²SCAN+rVV10": 848.0, "optB88-vdW": 748.0}, {"member": "RuAl(110)", "note": "No temperature can be given in RPBE. The precursor's carbon has no sink in the model's main runs, so any that stays shuts the face, and limits the growth by assumption. A lack of deposition by the precursor alone, or a window's upper end, is therefore no sign that it's stable. In the other limit, if its carbon can also become graphite with no barrier, which may be too easy, the precursor alone first goes on depositing at 250 °C in rev-vdW-DF2. Only bare C atoms and chains become graphite, so any other fragments can jam the face, and delay that by over 100 K.", "rev-vdW-DF2": 523.0, "r²SCAN+rVV10": 548.0, "optB88-vdW": 548.0}], "agreement": {"margin": 25.0, "all methods": {"on_each_member's_sign": {"agree": 2, "disagree": 0}, "on_each_pair's_order": {"agree": 1, "disagree": 0}}, "r²SCAN+rVV10 against rev-vdW-DF2": {"on_each_member's_sign": {"agree": 2, "disagree": 0}, "on_each_pair's_order": {"agree": 1, "disagree": 0}, "mean_difference": 37.5, "mean_absolute_difference_as_percent_of_the_mean_size": 5.7, "mean_absolute_difference_in_changes_between_members_as_percent_of_their_mean_size": 9.1}, "optB88-vdW against rev-vdW-DF2": {"on_each_member's_sign": {"agree": 2, "disagree": 0}, "on_each_pair's_order": {"agree": 1, "disagree": 0}, "mean_difference": -12.5, "mean_absolute_difference_as_percent_of_the_mean_size": 5.7, "mean_absolute_difference_in_changes_between_members_as_percent_of_their_mean_size": 27.3}}}, {"quantity": "the width of the film's window of self-limited growth up to 400 °C, in K (25 for each temperature in it)", "methods_and_checks": ["Our own mean-field simulations of thermal ALD on one face of the film, every 25 °C from 50 to 650 °C, with rate constants from plane-wave DFT: rev-vdW-DF2's structures and vibrations, and each functional's single points. Doses are 10 Pa of the precursor for 2 s and 100 Pa of each co-reactant for 10 s. optB88-vdW is close kin to rev-vdW-DF2, and RPBE has no dispersion, which can give a molecule a false barrier to landing. The model has only the film's own surface and buries free carbon only where a quantity says so, so it can miss the decomposition that ends a real window. It assumes that by-products never return, so that an uphill cycle can run, that a dose of Si or B limits itself, and that just one layer of a compound film can react in a cycle, and mixes freely. It also assumes that H and a co-reactant's own species don't crowd the precursor's, though in DFT's layers they do. Many windows rest on that, so a note gives rev-vdW-DF2's value with shared crowding where it differs. Each cycle has its own list of steps, whose choice can change a carbon-bearing precursor's growth hundreds of times, and decide whether there is any. A full layer can jam, since a step's products need their whole size in it, which can give a false lack of growth. Growth can be very sensitive to those sizes: making one residue 7% smaller cut one cycle's a hundredfold, and giving fragments that differ only in H their own sizes, in place of one, moved some onsets by over 200 K, in several functionals alike. Growth counts as the film's where it's near its composition, the precursor doesn't go on depositing with its residues, and no one foreign solid stays favoured, with over one atom a nm² of its foreign elements on the face, through all the doses (in unlimited growth, the precursor's) of the last cycle, or of most of the last ones where they swing. One usually is after some dose, so a real film may be impure. Growth doesn't count as self-limited where a longer dose of the precursor, or of a co-reactant with Al or Zn, was found to raise the deposit steeply, to several layers. All four functionals put every checked deposition from a halide, a carbonyl or RuO4 too far uphill, by about half of its enthalpy's mean size, so a lack of growth, or etching, may be false even where they agree. This model missed our pass mark against published processes (70% of each outcome right, and temperatures within 50 K, better than guessing their median and 75% in order). So did an earlier version, whose cases guided its changes. It ran at its own doses, on flat faces, and is fitted to no case, but wasn't built blind to any. Growth counted, self-limited or not, at any temperature that the paper tried, unless one foreign solid stayed favoured. The figures are rev-vdW-DF2's. Its new cases are too few for a pass. Of 6 processes that grew the metal, it grew it in 3, but all of those are just old cases with one more dose. In 6 that grew an oxide or a nitride, it grew no metal, but nothing else either. For 7 precursors, its temperatures of decomposition were a mean 219 K from the published ones (42% of the absolute temperature; +162 K with its sign), or 120 K (23%; +40 K) if their carbon can become graphite, against 85 K for guessing their median. Many of the published ones are only upper bounds, and one is disputed. On the old cases, which are no test of the changes, it grew the metal in 19 of the 24 that did (RPBE in 4, and rev-vdW-DF2 in 2 if every adsorbate crowds every other), and wrongly in 3 of the 11 that didn't. It was off by 78 K (16%; +58 K) in 18 lowest reported temperatures of growth, against 47 K for guessing, and by 267 K (50%; +255 K) in 8 of decomposition, or 126 K (24%; +37 K) with graphite, against 86 K. Temperatures outside 50 to 650 °C count as those ends, and without graphite 9 of the 15 precursors didn't decompose below 650 °C. Most of the processes that grew the metal burn the ligands of Ru, Rh or Ir, and none confirms the model's growth from a chloride, or of a silicide or an aluminide. The model also missed our pass mark on published processes for Co, Cu, Ni, Pt, W and four nitrides, with no silicide or aluminide among them. They were listed beforehand, but the model was then changed after runs on closely related cycles, and a few weren't calculated. In rev-vdW-DF2 it grew the metal in 13 of 15 that did (7 if every adsorbate crowds every other, and 4 in RPBE), though two of those were only a Cu precursor's own decomposition. The count stayed at 13 until more of nitrogen's steps were added, which made it 14, but that came after these results had been seen, so the gain is no test. It grew the metal in just 2 of 12 more that had been set aside as poorer tests. It grew a conducting nitride in 2 of 10 that did, and only from 450 °C. Of 28 that gave an oxide, another nitride or nothing, it wrongly grew the conductor in 11 (4 with that crowding), and nothing in 14. With O₂ or O₃ as the only co-reactant, all 12 processes of Co, Cu, Ni and W really gave oxides, but it gave the metal in 7. It was off by a mean 122 K (23% of the absolute temperature; +89 K with its sign) in 11 lowest reported temperatures of growth, most of all on the nitrides, against 79 K for guessing their median. In 11 temperatures of decomposition, many only bounds and none on Cu or Ni, it was off by 264 K (51%; +264 K), or 135 K (26%; +84 K) with graphite, against 66 K. Those figures count as 650 °C the 2 that didn't grow below that, and the 7 that didn't decompose (1 with graphite)."], "members": [{"member": "RuAl(100)", "note": "The precursor's carbon has no sink in the model's main runs, so any that stays shuts the face, and limits the growth by assumption. A lack of deposition by the precursor alone, or a window's upper end, is therefore no sign that it's stable. In the other limit, if its carbon can also become graphite with no barrier, which may be too easy, the precursor alone first goes on depositing at 525 °C in rev-vdW-DF2. Only bare C atoms and chains become graphite, so any other fragments can jam the face, and delay that by over 100 K.", "rev-vdW-DF2": 0.0, "r²SCAN+rVV10": 0.0, "optB88-vdW": 0.0, "RPBE": 0.0}, {"member": "RuAl(110)", "note": "The precursor's carbon has no sink in the model's main runs, so any that stays shuts the face, and limits the growth by assumption. A lack of deposition by the precursor alone, or a window's upper end, is therefore no sign that it's stable. In the other limit, if its carbon can also become graphite with no barrier, which may be too easy, the precursor alone first goes on depositing at 250 °C in rev-vdW-DF2. Only bare C atoms and chains become graphite, so any other fragments can jam the face, and delay that by over 100 K.", "rev-vdW-DF2": 0.0, "r²SCAN+rVV10": 0.0, "optB88-vdW": 0.0, "RPBE": 0.0}], "agreement": {"margin": 25.0, "all methods but RPBE": {"on_each_member's_sign": {"agree": 0, "disagree": 0, "too_close_to_tell": 2}, "on_each_pair's_order": {"agree": 0, "disagree": 0, "too_close_to_tell": 1}}, "all methods": {"on_each_member's_sign": {"agree": 0, "disagree": 0, "too_close_to_tell": 2}, "on_each_pair's_order": {"agree": 0, "disagree": 0, "too_close_to_tell": 1}}, "r²SCAN+rVV10 against rev-vdW-DF2": {"on_each_member's_sign": {"agree": 0, "disagree": 0, "too_close_to_tell": 2}, "on_each_pair's_order": {"agree": 0, "disagree": 0, "too_close_to_tell": 1}, "mean_difference": 0.0, "mean_absolute_difference_as_percent_of_the_mean_size": null, "mean_absolute_difference_in_changes_between_members_as_percent_of_their_mean_size": null}, "optB88-vdW against rev-vdW-DF2": {"on_each_member's_sign": {"agree": 0, "disagree": 0, "too_close_to_tell": 2}, "on_each_pair's_order": {"agree": 0, "disagree": 0, "too_close_to_tell": 1}, "mean_difference": 0.0, "mean_absolute_difference_as_percent_of_the_mean_size": null, "mean_absolute_difference_in_changes_between_members_as_percent_of_their_mean_size": null}, "RPBE against rev-vdW-DF2": {"on_each_member's_sign": {"agree": 0, "disagree": 0, "too_close_to_tell": 2}, "on_each_pair's_order": {"agree": 0, "disagree": 0, "too_close_to_tell": 1}, "mean_difference": 0.0, "mean_absolute_difference_as_percent_of_the_mean_size": null, "mean_absolute_difference_in_changes_between_members_as_percent_of_their_mean_size": null}}}]}